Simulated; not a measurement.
{"material": "R-3m AgInO₂(01-12) on F-43m BP(110)", "family": "junctions of semiconductors and insulators", "design": {"substrate": "BP", "film": "AgInO2", "fit": 1}, "method": "One abrupt interface between two stoichiometric slabs in vacuum, at 0 K, with the film strained to the substrate. Indices are on the axes of each space group's standard setting. Each crystal was relaxed beforehand in r²SCAN+rVV10 in VASP. The learned potential PET-MAD ranked its faces and endings, and with D3 chose the arrangement, and but for magnetic metals and some other magnets set the film's thinning and inner displacements and each slab's far face, which DFT holds as they are. r²SCAN+rVV10 in our DFT code (PAW, 480 eV, dipole correction) relaxed up to 6 Å on each side of the interface, and the same atoms of each slab alone, for up to three pairs of endings. The values are those of the pair with the highest work of separation less the cost of its two cuts, which is the potential's less what the bare slabs gain in DFT. Band edges are those of the unstrained bulk crystals in HSE06, plus any spin–orbit shift from r²SCAN in VASP, lined up by the atoms' potentials in each slab's middle, and followed to the interface along any field there.", "check_against_measurements": {"summary": "The valence offsets were compared with published measurements on 103 pairs, whatever face was measured, and the conduction offsets on 40, many of them derived from measured gaps. They were 0.91 and 0.93 eV off (root mean square). Half of the valence offsets were within 0.38 eV, but 19 missed by over 1 eV, and the worst by 3.9 eV. Sorted afterwards, those with a face that is said to be made neutral by a partly filled plane, or with a warning of a field, did no better than predicting no change, and those with a gap of over 6 eV were about 1.2 eV off. The work and the dipole are unchecked. About a fifth of the library was added after this comparison: most of its magnets, ordered alloys and semimetals, every crystal of over 24 atoms, and those with Pr, Nd or a noble gas.", "properties": {"valence offset": {"bar": "missed, with a mean error in a change of 0.92 eV, against a bar of 0.35 and 1.76 for predicting no change", "least_change_taken_as_resolved": "0.95 eV"}, "conduction offset": {"bar": "missed, with a mean error in a change of 0.70 eV, against a bar of 0.35 and 1.42 for predicting no change", "least_change_taken_as_resolved": "0.95 eV"}}}, "known_limit": "Our DFT code often warns that a k-mesh, which is shifted off Γ, lacks the crystal's symmetry. For 107 bulk crystals with that warning, the HSE06 gaps were within 0.1 eV of VASP's. Its effect on the slabs is untested.", "warnings": ["Nothing tests how far the two crystals would react in time, or whether this interface could be grown. Other faces, endings or oxygen contents can give very different values."], "caution": "Some of these results are doubtful; see the notes after them.", "substrate": {"formula": "BP", "space_group": "F-43m", "lattice_lengths_A": [4.527, 4.527, 4.527], "face": "(110)", "cells_in_the_ending": 1, "outer_planes_before_relaxing": "BP, BP at 1.6 Å", "on_the_relaxed_bare_face": "each element's outermost atom lies at a depth of 0.0 Å for P and 0.5 Å for B", "hse06_gap_eV": 1.95, "r2scan_rvv10_gap_without_spin_orbit_coupling_eV": 1.38, "spin_orbit_coupling_included": false, "bare_ionisation_energy_eV": 6.09, "bare_electron_affinity_eV": 4.14}, "film": {"formula": "AgInO2", "space_group": "R-3m", "lattice_lengths_A": [3.275, 3.275, 18.912], "face": "(01-12)", "cells_in_the_ending": 1, "outer_planes_before_relaxing": "O, AgIn at 0.6 Å, O at 1.2 Å, O at 2.7 Å", "on_the_relaxed_bare_face": "each element's outermost atom lies at a depth of 0.0 Å for O, 0.6 Å for In and 0.6 Å for Ag", "note": "The lattice lengths are the unstrained crystal's, and the bare levels the strained film's.", "hse06_gap_eV": 1.62, "r2scan_rvv10_gap_without_spin_orbit_coupling_eV": 0.7, "spin_orbit_coupling_included": true, "bare_ionisation_energy_eV": 6.19, "bare_electron_affinity_eV": 4.57}, "fit": "2 cells of AgInO₂(01-12) on 3 of BP(110), with [2-1-10] along [1-10], in 43.5 Å² and 156 atoms; the film is strained by +3.2% and −2.3% in the plane and −0.7% along its normal", "values": {"valence_offset_eV": -0.91, "conduction_offset_eV": -1.24, "work_of_separation_J_per_m2": 1.73, "shortest_distance_across_A": 1.49, "interface_dipole_eV": -0.81, "alignment": "staggered (type II), with the lower conduction edge in AgInO₂ and the higher valence edge in BP"}, "standard_errors": {"valence_offset_eV": 0.2, "conduction_offset_eV": 0.2, "interface_dipole_eV": 0.2}, "definitions": {"valence_offset_eV": "The film's valence edge less the substrate's.", "conduction_offset_eV": "The film's conduction edge less the substrate's.", "work_of_separation_J_per_m2": "The energy to part the interface into two relaxed slabs, with the film still strained.", "shortest_distance_across_A": "The shortest distance between an atom of the substrate and one of the film.", "interface_dipole_eV": "How far joining raises the film's levels against the substrate's, from where a common vacuum level puts them.", "standard_errors": "Rough allowances for tied endings, a field in a slab, charge in r²SCAN's bands or a semimetal's gap on the k-mesh. They aren't statistical, and leave out the method's own error."}, "search": ["the learned potential PET-MAD, with D3's dispersion, relaxed 32 placings, and has a work of separation of 1.80 J/m² for this one", "BP ends, before relaxing and in one cell of its face, in BP, BP at 1.6 Å", "AgInO₂ ends, before relaxing and in one cell of its face, in O, AgIn at 0.6 Å, O at 1.2 Å, O at 2.7 Å"], "other_endings": [], "bonding": "shortest distance across 1.49 Å (O–B, the film's atom first); contacts within 1.17 times their covalent radii and 0.7 Å of both atoms' shortest: O–B 2.3 per nm² at 1.49 Å, O–P 2.3 per nm² at 1.59 Å, In–B 2.3 per nm² at 2.29 Å, Ag–B 2.3 per nm² at 2.41 Å, In–P 2.3 per nm² at 2.58 Å, Ag–P 2.3 per nm² at 2.76 Å", "structure": {"cell_A": [[3.201, 0.0, 0.0], [0.0, 13.581, 0.0], [0.0, 0.0, 60.48]], "symbols": "B P B P B P B P B P B P B P B P B P B P B P B P B P B P B P B P B P B P B P B P B P B P B P B P B P B P B P B P B P B P B P B P B P B P B P B P B P B P B P B P B P B P O Ag In O O Ag In O O Ag In O O Ag In O O Ag In O O Ag In O O Ag In O O Ag In O O Ag In O O Ag In O O Ag In O O Ag In O O Ag In O O Ag In O O Ag In O O Ag In O O Ag In O O Ag In O", "substrate_atoms": 84, "positions_from_the_learned_potential_A": [[1.6, 2.03, 8.13], [0.0, 1.09, 7.66], [0.0, 0.0, 9.38], [1.6, 3.43, 9.4], [1.6, 2.26, 11.01], [0.0, 1.13, 11.0], [0.0, 0.0, 12.6], [1.6, 3.4, 12.6], [1.6, 2.26, 14.2], [0.0, 1.13, 14.2], [0.0, 0.0, 15.8], [1.6, 3.4, 15.8], [1.6, 2.26, 17.4], [0.0, 1.13, 17.4], [0.0, 0.0, 19.01], [1.6, 3.4, 19.01], [1.6, 2.26, 20.61], [0.0, 1.13, 20.61], [0.0, 0.0, 22.21], [1.6, 3.4, 22.21], [1.6, 2.27, 23.82], [3.2, 1.14, 23.81], [0.0, 0.03, 25.42], [1.6, 3.37, 25.45], [1.59, 2.27, 27.09], [0.0, 1.13, 27.08], [0.09, 13.45, 28.54], [1.53, 3.41, 28.68], [1.6, 6.56, 8.13], [0.0, 5.61, 7.66], [0.0, 4.53, 9.38], [1.6, 7.95, 9.4], [1.6, 6.79, 11.01], [0.0, 5.66, 11.0], [0.0, 4.53, 12.6], [1.6, 7.92, 12.6], [1.6, 6.79, 14.2], [0.0, 5.66, 14.2], [0.0, 4.53, 15.8], [1.6, 7.92, 15.8], [1.6, 6.79, 17.4], [0.0, 5.66, 17.4], [0.0, 4.53, 19.01], [1.6, 7.92, 19.01], [1.6, 6.79, 20.61], [0.0, 5.66, 20.61], [0.0, 4.53, 22.21], [1.6, 7.92, 22.21], [1.6, 6.77, 23.79], [3.2, 5.64, 23.82], [3.2, 4.51, 25.44], [1.6, 7.91, 25.37], [1.58, 6.77, 26.95], [3.17, 5.67, 27.03], [3.12, 4.57, 28.7], [1.58, 7.96, 28.53], [1.6, 11.08, 8.13], [0.0, 10.14, 7.66], [0.0, 9.06, 9.38], [1.6, 12.48, 9.4], [1.6, 11.32, 11.01], [0.0, 10.18, 11.0], [0.0, 9.05, 12.6], [1.6, 12.45, 12.6], [1.6, 11.32, 14.2], [0.0, 10.19, 14.2], [0.0, 9.05, 15.8], [1.6, 12.45, 15.8], [1.6, 11.32, 17.4], [0.0, 10.19, 17.4], [0.0, 9.05, 19.01], [1.6, 12.45, 19.01], [1.6, 11.32, 20.61], [0.0, 10.19, 20.61], [0.0, 9.05, 22.21], [1.6, 12.45, 22.21], [1.6, 11.33, 23.8], [3.2, 10.19, 23.79], [0.0, 9.03, 25.35], [1.6, 12.48, 25.39], [1.63, 11.29, 26.92], [0.02, 10.21, 26.93], [3.18, 8.97, 28.35], [1.68, 12.37, 28.53], [2.54, 1.54, 52.82], [2.54, 3.55, 52.21], [0.94, 0.34, 52.25], [2.54, 12.45, 51.87], [0.94, 0.54, 50.1], [0.94, 2.56, 49.57], [2.54, 12.74, 49.67], [0.94, 11.39, 49.12], [2.54, 13.17, 47.54], [2.54, 1.64, 46.97], [0.94, 11.82, 46.97], [2.54, 10.48, 46.4], [0.94, 12.33, 44.84], [0.94, 0.8, 44.27], [2.54, 10.98, 44.27], [0.94, 2.85, 43.71], [2.54, 11.49, 42.14], [2.54, 13.54, 41.57], [0.94, 3.35, 41.58], [2.54, 2.01, 41.01], [0.94, 10.65, 39.45], [0.94, 12.7, 38.87], [2.54, 2.51, 38.88], [0.94, 1.17, 38.31], [2.54, 3.01, 36.75], [2.54, 11.86, 36.18], [0.94, 1.67, 36.18], [2.54, 0.33, 35.61], [0.79, 2.12, 34.08], [0.87, 10.98, 33.37], [2.35, 0.7, 33.53], [0.71, 13.03, 32.71], [2.18, 1.49, 31.57], [2.51, 3.59, 31.25], [0.59, 0.47, 30.68], [1.64, 11.52, 29.86], [2.54, 8.33, 52.82], [2.54, 10.34, 52.21], [0.94, 7.13, 52.25], [2.54, 5.66, 51.87], [0.94, 7.33, 50.1], [0.94, 9.36, 49.57], [2.54, 5.95, 49.67], [0.94, 4.6, 49.12], [2.54, 6.38, 47.54], [2.54, 8.43, 46.97], [0.94, 5.03, 46.97], [2.54, 3.69, 46.4], [0.94, 5.54, 44.84], [0.94, 7.59, 44.27], [2.54, 4.19, 44.27], [0.94, 9.64, 43.71], [2.54, 4.7, 42.14], [2.54, 6.75, 41.57], [0.94, 10.14, 41.58], [2.54, 8.8, 41.01], [0.94, 3.86, 39.45], [0.94, 5.91, 38.87], [2.54, 9.3, 38.88], [0.94, 7.96, 38.31], [2.54, 9.8, 36.75], [2.54, 5.06, 36.18], [0.94, 8.46, 36.18], [2.54, 7.12, 35.61], [1.07, 8.95, 34.02], [0.97, 4.18, 33.6], [2.71, 7.57, 33.49], [1.18, 6.15, 32.86], [2.92, 8.01, 31.4], [0.11, 9.97, 30.49], [1.34, 6.71, 30.73], [3.05, 5.36, 29.97]], "relaxed_positions_A": [[1.6, 2.03, 8.13], [0.0, 1.09, 7.66], [0.0, 0.0, 9.38], [1.6, 3.43, 9.4], [1.6, 2.26, 11.01], [0.0, 1.13, 11.0], [0.0, 0.0, 12.6], [1.6, 3.4, 12.6], [1.6, 2.26, 14.2], [0.0, 1.13, 14.2], [0.0, 0.0, 15.8], [1.6, 3.4, 15.8], [1.6, 2.26, 17.4], [0.0, 1.13, 17.4], [0.0, 0.0, 19.01], [1.6, 3.4, 19.01], [1.6, 2.26, 20.61], [0.0, 1.13, 20.61], [0.0, 0.0, 22.21], [1.6, 3.4, 22.21], [1.6, 2.27, 23.82], [3.2, 1.14, 23.82], [0.0, 0.04, 25.43], [1.59, 3.37, 25.46], [1.59, 2.27, 27.11], [0.0, 1.13, 27.09], [0.08, 13.42, 28.56], [1.53, 3.42, 28.71], [1.6, 6.56, 8.13], [0.0, 5.61, 7.66], [0.0, 4.53, 9.38], [1.6, 7.95, 9.4], [1.6, 6.79, 11.01], [0.0, 5.66, 11.0], [0.0, 4.53, 12.6], [1.6, 7.92, 12.6], [1.6, 6.79, 14.2], [0.0, 5.66, 14.2], [0.0, 4.53, 15.8], [1.6, 7.92, 15.8], [1.6, 6.79, 17.4], [0.0, 5.66, 17.4], [0.0, 4.53, 19.01], [1.6, 7.92, 19.01], [1.6, 6.79, 20.61], [0.0, 5.66, 20.61], [0.0, 4.53, 22.21], [1.6, 7.92, 22.21], [1.6, 6.77, 23.79], [3.2, 5.64, 23.82], [3.19, 4.5, 25.44], [1.6, 7.91, 25.38], [1.57, 6.76, 26.95], [3.17, 5.65, 27.04], [3.12, 4.58, 28.73], [1.57, 7.96, 28.54], [1.6, 11.08, 8.13], [0.0, 10.14, 7.66], [0.0, 9.06, 9.38], [1.6, 12.48, 9.4], [1.6, 11.32, 11.01], [0.0, 10.18, 11.0], [0.0, 9.05, 12.6], [1.6, 12.45, 12.6], [1.6, 11.32, 14.2], [0.0, 10.19, 14.2], [0.0, 9.05, 15.8], [1.6, 12.45, 15.8], [1.6, 11.32, 17.4], [0.0, 10.19, 17.4], [0.0, 9.05, 19.01], [1.6, 12.45, 19.01], [1.6, 11.32, 20.61], [0.0, 10.19, 20.61], [0.0, 9.05, 22.21], [1.6, 12.45, 22.21], [1.6, 11.33, 23.8], [3.2, 10.2, 23.8], [0.0, 9.02, 25.36], [1.6, 12.49, 25.39], [1.63, 11.3, 26.93], [0.02, 10.22, 26.93], [3.18, 8.96, 28.32], [1.67, 12.35, 28.53], [2.55, 1.56, 52.85], [2.56, 3.57, 52.24], [0.95, 0.36, 52.28], [2.55, 12.47, 51.9], [0.95, 0.56, 50.13], [0.95, 2.59, 49.6], [2.55, 12.76, 49.7], [0.95, 11.41, 49.15], [2.55, 13.19, 47.57], [2.55, 1.66, 47.0], [0.95, 11.84, 47.0], [2.55, 10.5, 46.44], [0.95, 12.35, 44.87], [0.95, 0.82, 44.3], [2.55, 11.0, 44.3], [0.95, 2.87, 43.74], [2.55, 11.51, 42.17], [2.55, 13.56, 41.6], [0.95, 3.37, 41.61], [2.55, 2.03, 41.04], [0.95, 10.67, 39.48], [0.95, 12.72, 38.9], [2.55, 2.53, 38.91], [0.95, 1.19, 38.34], [2.55, 3.04, 36.78], [2.55, 11.88, 36.21], [0.95, 1.69, 36.21], [2.55, 0.35, 35.64], [0.81, 2.14, 34.11], [0.88, 10.98, 33.4], [2.37, 0.72, 33.56], [0.73, 13.01, 32.78], [2.19, 1.44, 31.59], [2.52, 3.58, 31.28], [0.6, 0.42, 30.72], [1.63, 11.45, 29.84], [2.55, 8.35, 52.85], [2.56, 10.36, 52.24], [0.95, 7.15, 52.28], [2.55, 5.68, 51.9], [0.95, 7.35, 50.13], [0.95, 9.38, 49.6], [2.55, 5.97, 49.7], [0.95, 4.62, 49.15], [2.55, 6.4, 47.57], [2.55, 8.45, 47.0], [0.95, 5.05, 47.0], [2.55, 3.71, 46.44], [0.95, 5.56, 44.87], [0.95, 7.61, 44.3], [2.55, 4.21, 44.3], [0.95, 9.66, 43.74], [2.55, 4.72, 42.17], [2.55, 6.77, 41.6], [0.95, 10.16, 41.61], [2.55, 8.82, 41.04], [0.95, 3.88, 39.48], [0.95, 5.93, 38.9], [2.55, 9.32, 38.91], [0.95, 7.98, 38.34], [2.55, 9.83, 36.78], [2.55, 5.09, 36.21], [0.95, 8.48, 36.21], [2.55, 7.14, 35.64], [1.08, 8.96, 34.06], [0.98, 4.18, 33.61], [2.72, 7.58, 33.51], [1.18, 6.18, 32.9], [2.93, 8.0, 31.42], [0.14, 9.93, 30.51], [1.36, 6.68, 30.77], [3.04, 5.41, 29.97]], "largest_force_eV_per_A": 0.018}, "notes_on_the_results": {"warnings": ["The slab of AgInO₂ carries a field, by which its levels are put 0.14 eV lower at the interface than in its middle. The values are less sure for that.", "In r²SCAN's narrower gaps the two crystals' bands overlap, so charge that passes between them may make the offsets too small.", "The joined cell has rearranged, moving an atom of O in AgInO₂ by 1.3 Å, and another search could end elsewhere."]}, "run_times": ["structure search with the learned potential PET-MAD and D3 (156 atoms): 287 s on 16 vCPUs (AMD EPYC).", "r²SCAN+rVV10 potentials and edges of a bulk crystal in our DFT code, 2 runs (2 to 4 atoms): 6 to 7 s each on 16 vCPUs (Intel Xeon).", "HSE06 band edges of a bulk crystal in our DFT code, 2 runs (2 to 4 atoms): 6 to 7 s each on 16 vCPUs (AMD EPYC, Intel Xeon).", "r²SCAN+rVV10 relaxation of a slab in our DFT code, 3 runs (72 to 156 atoms): 59 to 490 s each on 16 vCPUs (Intel Xeon).", "r²SCAN+rVV10 single point of a slab in our DFT code, 3 runs (72 to 156 atoms): 52 to 207 s each on 16 vCPUs (Intel Xeon)."]}